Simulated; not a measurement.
{"subject": "Diffusion of Mg in place of Al, with one Al vacancy, along the (211) twin boundary of CuAl2 (θ phase)", "series": ["Vacancies, alone or with a guest, diffusing along the (211) twin boundary of CuAl2 (θ phase), in which the moving element changes", "Diffusion of Mg in place of Al, with one Al vacancy, along grain boundaries of CuAl2 (θ phase), in which the boundary changes"], "method": "Plane-wave PAW r²SCAN, at a cutoff of 450 eV, with no spin–orbit coupling, zero-point energy, tunnelling or entropy. The periodic cell has 144 sites and one defect, 8.4 Å from its images. Its size is fixed, as are the atoms at its second boundary, 14.1 Å away. The perfect crystal's cell has 96 sites, and meshes that are about as dense. A learned potential proposed the defect's forms and the hops between them, some of several atoms at once, within about 4.5 Å of the boundary. An optimiser of ours then relaxed on r²SCAN's forces the forms that might be lowest, and the forms and saddles of the lowest routes, aiming at 0.03 eV/Å, on 5 k-points and with a Gaussian smearing of 0.25 eV. Those runs had no spin. It passed by those of the host's hops that the potential, corrected by the case's DFT results, put about 0.3 eV or more under their route's top. Hops in which atoms pass from site to site in a ring round the cell, or that take an antisite about half its width from the rest of the defect, were left out. Each relaxed hop was traced from end to end, in steps that move no atom by more than about 1 Å, so a short one may have no points but its ends and its top. No frequencies were calculated. Each energy is a single point on 27 k-points, with a search for lower electronic states, extrapolated from a smearing of 0.15 eV. There the program solves a few k-points and interpolates to the rest, and the search's trials take a coarser mesh. The other methods are such single points on r²SCAN's deciding structures, on 27 k-points, scaled to their own volume of CuAl2: PBEsol (360 eV, lengths × 1.0011) and RPBE (360 eV, lengths × 1.0199). Lengths, charges and moments are r²SCAN's. A route is a chain of hops that carries Mg on without end, at least partly along the named direction, and its migration barrier is its highest point over that defect's lowest form. A guest and its vacancy or extra atom travel together, within about half the cell's width, so routes on which they part are left out. Of the host's atoms only Al was sent from site to site, so forms and routes with antisites weren't sought, though any that turned up count. They could raise or lower the barrier. Each migration barrier counts from the lowest state in its own cell, so where the boundary binds the mover it can have a higher one than the crystal and still carry more.", "known_errors": "In random cases without a gap, a second search, twice as hard and on another potential, changed the easiest direction's value by 0.03 eV on average (2% of the mean value), and by over 0.1 eV in 4 of 32, and the other direction's by 0.02 eV on average (1% of the mean value), and by over 0.1 eV in 3 of 32. In tests, mostly of metals' grain boundaries, a new search in a cell of about twice the area changed the easiest direction's value by 0.15 eV on average (8% of the mean value), and by over 0.1 eV in 7 of 12, and the other direction's by 0.13 eV on average (6% of the mean value), and by over 0.1 eV in 3 of 11. One ordered boundary or interface at 0 K isn't a real one, which is more disordered and has many routes. ", "lab_check": "Too few measurements could be compared to pass or fail our migration barriers in conducting compounds. The mean error of r²SCAN was 1.56 eV for 3 loosely measured activation energies of guests in films of TiN (205% of their size, with all of ours too high). Such measurements disagree widely, and a film may have open gaps between its grains.", "clean_boundary": {"method": "r²SCAN", "crystal": "θ phase", "disorientation_deg": 68.16, "energy_J_m2": 0.283, "excess_volume_A": -0.0, "work_of_separation_J_m2": 2.2, "roomiest_hole_radius_A": 2.11, "roomiest_hole_radius_in_the_bulk_A": 1.85, "repeat_in_coincidence_cells": 1, "found_by": "A search of 873 trials on interatomic potentials, ranked by the learned PET-MAD, varied the grains' slide, the boundary's number of atoms and its repeat, at the crystal's composition. r²SCAN relaxed the lowest candidates, and this is the lowest of those that ended soundly, or the simplest that ties with it."}, "doubts": ["At the boundary a lone Al vacancy's lowest form has antisites in r²SCAN. Those weren't sought systematically beside the guest, so the pair may be only metastable, and its values don't compare with that vacancy's."], "in_the_perfect_crystal": [{"defect": "Mg in place of Al, with one Al vacancy", "searched": {"PET-MAD": {"starts": 122, "forms": 24, "paths": 54}, "r²SCAN": {"forms": 4, "paths": 3, "further_tops_looked_at": 3}}, "forms": [{"form": "A", "Mg": {"neighbours_A": {"Cu": [2.76, 2.76, 2.76, 2.76], "Al": [2.94, 2.94, 2.94, 2.94, 3.05, 3.05, 3.14, 3.14]}, "next_atom_beyond_those_A": 3.65, "Voronoi_volume_A3": 19.5, "from_the_nearest_Al_site_A": 0.53, "Bader_charge_e": 1.59}, "emptiest_Al_site_before_it_was_emptied": {"neighbours_A": {"Cu": [2.56, 2.56, 2.56, 2.56], "Al": [2.7, 2.85, 2.85, 3.07, 3.07, 3.07, 3.07, 3.19, 3.19, 3.19, 3.19]}, "next_atom_beyond_those_A": 4.24, "Voronoi_volume_A3": 15.6}, "nearest_atom_to_that_site_now_A": 2.17, "Mg_to_that_A": 2.17, "over_the_lowest_form_eV": {"r²SCAN": 0.0}}, {"form": "B", "Mg": {"neighbours_A": {"Cu": [2.6, 2.6, 2.66, 2.66], "Al": [2.93, 2.95, 2.98, 2.98, 3.11, 3.11, 3.21, 3.21, 3.24, 3.24]}, "next_atom_beyond_those_A": 4.13, "Voronoi_volume_A3": 17.9, "from_the_nearest_Al_site_A": 0.17, "Bader_charge_e": 1.57}, "emptiest_Al_site_before_it_was_emptied": {"neighbours_A": {"Cu": [2.56, 2.56, 2.56, 2.56], "Al": [2.7, 2.85, 2.85, 3.07, 3.07, 3.07, 3.07, 3.19, 3.19, 3.19, 3.19]}, "next_atom_beyond_those_A": 4.24, "Voronoi_volume_A3": 15.6}, "nearest_atom_to_that_site_now_A": 2.6, "Mg_to_that_A": 2.68, "over_the_lowest_form_eV": {"r²SCAN": 0.39}}, {"form": "C", "Mg": {"neighbours_A": {"Cu": [2.62, 2.63, 2.63, 2.63], "Al": [2.87, 2.93, 2.94, 3.05, 3.05, 3.05, 3.05, 3.16, 3.16, 3.26, 3.26]}, "next_atom_beyond_those_A": 4.21, "Voronoi_volume_A3": 16.5, "from_the_nearest_Al_site_A": 0.04, "Bader_charge_e": 1.58}, "emptiest_Al_site_before_it_was_emptied": {"neighbours_A": {"Cu": [2.56, 2.56, 2.56, 2.56], "Al": [2.7, 2.85, 2.85, 3.07, 3.07, 3.07, 3.07, 3.19, 3.19, 3.19, 3.19]}, "next_atom_beyond_those_A": 4.24, "Voronoi_volume_A3": 15.6}, "nearest_atom_to_that_site_now_A": 2.59, "Mg_to_that_A": 5.83, "over_the_lowest_form_eV": {"r²SCAN": 0.48}}, {"form": "D", "Mg": {"neighbours_A": {"Cu": [2.62, 2.62, 2.62, 2.62], "Al": [2.87, 2.94, 2.96, 3.04, 3.04, 3.05, 3.05, 3.15, 3.15, 3.26, 3.26]}, "next_atom_beyond_those_A": 4.19, "Voronoi_volume_A3": 16.5, "from_the_nearest_Al_site_A": 0.07, "Bader_charge_e": 1.58}, "emptiest_Al_site_before_it_was_emptied": {"neighbours_A": {"Cu": [2.56, 2.56, 2.56, 2.56], "Al": [2.7, 2.85, 2.85, 3.07, 3.07, 3.07, 3.07, 3.19, 3.19, 3.19, 3.19]}, "next_atom_beyond_those_A": 4.24, "Voronoi_volume_A3": 15.6}, "nearest_atom_to_that_site_now_A": 2.59, "Mg_to_that_A": 4.93, "over_the_lowest_form_eV": {"r²SCAN": 0.49}}], "main_hops": [{"hop": 1, "between_forms": ["B", "B"], "atoms_that_move_A": [["Mg", 2.51]], "Mg_at_the_top": {"neighbours_A": {"Cu": [2.42, 2.42]}, "next_atom_beyond_those_A": 2.82, "Voronoi_volume_A3": 19.7, "Bader_charge_e": 1.56}, "top_over_its_two_ends_eV": {"r²SCAN": [0.41, 0.41]}, "top_over_the_lowest_form_eV": {"r²SCAN": 0.8}}, {"hop": 2, "between_forms": ["C", "D"], "atoms_that_move_A": [["Al", 2.59]], "Al_at_the_top": {"neighbours_A": {"Cu": [2.33, 2.33]}, "next_atom_beyond_those_A": 2.79, "Voronoi_volume_A3": 19.0, "Bader_charge_e": 1.22}, "top_over_its_two_ends_eV": {"r²SCAN": [0.55, 0.54]}, "top_over_the_lowest_form_eV": {"r²SCAN": 1.03}}], "lowest_route_in_any_direction": {"hops_in_a_repeat": 10, "repeat_A": 4.8, "highest_hop": 2, "migration_barrier_eV": {"r²SCAN": 1.03, "PBEsol": 0.98, "RPBE": 0.95}}}], "at_the_boundary": [{"defect": "Mg in place of Al, with one Al vacancy", "searched": {"PET-MAD": {"starts": 700, "forms": 290, "paths": 572}, "r²SCAN": {"forms": 24, "paths": 17, "further_tops_looked_at": 4}}, "forms": [{"form": "A", "Mg": {"height_A": 3.28, "neighbours_A": {"Cu": [2.7, 2.7, 2.71, 2.74], "Al": [2.93, 2.94, 2.95, 2.96, 3.05, 3.06, 3.06, 3.08]}, "next_atom_beyond_those_A": 3.51, "Voronoi_volume_A3": 19.0, "from_the_nearest_Al_site_A": 0.51, "Bader_charge_e": 1.59}, "emptiest_Al_site_before_it_was_emptied": {"height_A": 1.49, "neighbours_A": {"Cu": [2.57, 2.61, 2.64, 2.71], "Al": [2.64, 2.74, 2.86, 2.93, 2.98, 2.99, 3.0, 3.11, 3.2, 3.2]}, "next_atom_beyond_those_A": 3.93, "Voronoi_volume_A3": 15.4}, "nearest_atom_to_that_site_now_A": 2.13, "Mg_to_that_A": 2.13, "over_the_lowest_form_eV": {"r²SCAN": 0.0}}, {"form": "B", "Mg": {"height_A": 2.86, "neighbours_A": {"Cu": [2.77, 2.79, 2.8, 2.8], "Al": [2.91, 2.94, 2.97, 2.97, 3.03, 3.05, 3.11, 3.13]}, "next_atom_beyond_those_A": 3.44, "Voronoi_volume_A3": 19.2, "from_the_nearest_Al_site_A": 0.52, "Bader_charge_e": 1.59}, "emptiest_Al_site_before_it_was_emptied": {"height_A": 1.02, "neighbours_A": {"Cu": [2.46, 2.5, 2.55, 3.09], "Al": [2.7, 2.75, 2.9, 2.91, 2.98]}, "next_atom_beyond_those_A": 3.12, "Voronoi_volume_A3": 16.0}, "nearest_atom_to_that_site_now_A": 2.19, "Mg_to_that_A": 2.25, "over_the_lowest_form_eV": {"r²SCAN": 0.08}}, {"form": "C", "Mg": {"height_A": 1.29, "neighbours_A": {"Cu": [2.57, 2.68, 2.74], "Al": [2.85, 2.89, 2.95, 3.02, 3.02, 3.03, 3.1]}, "next_atom_beyond_those_A": 3.3, "Voronoi_volume_A3": 18.9, "from_the_nearest_Al_site_A": 0.14, "Bader_charge_e": 1.54}, "emptiest_Al_site_before_it_was_emptied": {"height_A": 1.02, "neighbours_A": {"Cu": [2.46, 2.5, 2.55, 3.09], "Al": [2.7, 2.75, 2.9, 2.91, 2.98]}, "next_atom_beyond_those_A": 3.12, "Voronoi_volume_A3": 16.0}, "nearest_atom_to_that_site_now_A": 2.3, "Mg_to_that_A": 2.79, "over_the_lowest_form_eV": {"r²SCAN": 0.55}}, {"form": "D", "Mg": {"height_A": 0.77, "neighbours_A": {"Cu": [2.51, 2.62, 2.75, 2.76], "Al": [2.7, 2.83, 2.83, 2.89, 2.97, 2.97, 3.07, 3.12, 3.17]}, "next_atom_beyond_those_A": 3.89, "Voronoi_volume_A3": 16.0, "from_the_nearest_Al_site_A": 0.14, "Bader_charge_e": 1.56}, "emptiest_Al_site_before_it_was_emptied": {"height_A": 1.49, "neighbours_A": {"Cu": [2.57, 2.61, 2.64, 2.71], "Al": [2.64, 2.74, 2.86, 2.93, 2.98, 2.99, 3.0, 3.11, 3.2, 3.2]}, "next_atom_beyond_those_A": 3.93, "Voronoi_volume_A3": 15.4}, "nearest_atom_to_that_site_now_A": 2.41, "Mg_to_that_A": 4.21, "over_the_lowest_form_eV": {"r²SCAN": 0.57}}, {"form": "E", "Mg": {"height_A": 0.78, "neighbours_A": {"Cu": [2.52, 2.63, 2.81, 2.85], "Al": [2.7, 2.81, 2.85, 2.89, 2.96, 3.0, 3.05, 3.07, 3.16]}, "next_atom_beyond_those_A": 4.03, "Voronoi_volume_A3": 16.3, "from_the_nearest_Al_site_A": 0.19}, "emptiest_Al_site_before_it_was_emptied": {"height_A": 1.32, "neighbours_A": {"Cu": [2.46, 2.49, 2.55, 2.56], "Al": [2.63, 2.86, 2.87, 3.06, 3.06, 3.07, 3.09]}, "next_atom_beyond_those_A": 3.13, "Voronoi_volume_A3": 15.5}, "nearest_atom_to_that_site_now_A": 2.33, "Mg_to_that_A": 3.94, "over_the_lowest_form_eV": {"r²SCAN": 0.6}}, {"form": "F", "Mg": {"height_A": 1.05, "neighbours_A": {"Cu": [2.58, 2.63, 2.63, 3.14], "Al": [2.75, 2.85, 2.97, 3.01, 3.04, 3.13, 3.16, 3.25, 3.3, 3.37]}, "next_atom_beyond_those_A": 4.15, "Voronoi_volume_A3": 18.2, "from_the_nearest_Al_site_A": 0.12, "Bader_charge_e": 1.55}, "emptiest_Al_site_before_it_was_emptied": {"height_A": 1.36, "neighbours_A": {"Cu": [2.51, 2.59, 2.6], "Al": [2.75, 2.83, 2.89, 2.91, 2.94, 3.04, 3.04, 3.06]}, "next_atom_beyond_those_A": 3.24, "Voronoi_volume_A3": 16.5}, "nearest_atom_to_that_site_now_A": 2.59, "Mg_to_that_A": 2.79, "over_the_lowest_form_eV": {"r²SCAN": 0.68}}], "main_hops": [{"hop": 1, "between_forms": ["C", "F"], "atoms_that_move_A": [["Mg", 2.67]], "Mg_at_the_top": {"height_A": 1.08, "neighbours_A": {"Cu": [2.47, 3.06, 3.26], "Al": [2.76, 2.83, 2.86, 2.86, 2.99, 3.2]}, "next_atom_beyond_those_A": 3.48, "Voronoi_volume_A3": 21.1, "Bader_charge_e": 1.5}, "top_over_its_two_ends_eV": {"r²SCAN": [0.5, 0.37]}, "top_over_the_lowest_form_eV": {"r²SCAN": 1.05}}, {"hop": 2, "between_forms": ["one that isn't listed", "one that isn't listed"], "atoms_that_move_A": [["Al", 2.79]], "Al_at_the_top": {"height_A": 1.34, "neighbours_A": {"Cu": [2.32, 2.78, 2.92], "Al": [2.56, 2.64, 2.65, 2.7], "Mg": [3.15]}, "next_atom_beyond_those_A": 3.48, "Voronoi_volume_A3": 18.5}, "top_over_the_lowest_form_eV": {"r²SCAN": 1.06}}, {"hop": 3, "between_forms": ["C", "one that isn't listed"], "atoms_that_move_A": [["Al", 2.39]], "Al_at_the_top": {"height_A": 0.11, "neighbours_A": {"Cu": [2.39], "Al": [2.58, 2.63, 2.87, 2.91], "Mg": [3.06]}, "next_atom_beyond_those_A": 3.26, "Voronoi_volume_A3": 19.6}, "top_over_the_lowest_form_eV": {"r²SCAN": 1.08}}, {"hop": 4, "between_forms": ["one that isn't listed", "one that isn't listed"], "atoms_that_move_A": [["Al", 2.39]], "Al_at_the_top": {"height_A": 0.17, "neighbours_A": {"Cu": [2.41, 3.0, 3.1], "Al": [2.57, 2.63, 2.89, 2.92, 3.07]}, "next_atom_beyond_those_A": 3.2, "Voronoi_volume_A3": 19.0}, "top_over_the_lowest_form_eV": {"r²SCAN": 1.09}}, {"hop": 5, "between_forms": ["D", "E"], "atoms_that_move_A": [["Al", 2.79]], "Al_at_the_top": {"height_A": 1.54, "neighbours_A": {"Cu": [2.37, 2.42], "Al": [2.64, 2.66, 2.71]}, "next_atom_beyond_those_A": 3.06, "Voronoi_volume_A3": 18.3, "Bader_charge_e": 0.68}, "top_over_its_two_ends_eV": {"r²SCAN": [0.59, 0.56]}, "top_over_the_lowest_form_eV": {"r²SCAN": 1.16}}], "lowest_route_along_[01-1]": {"hops_in_a_repeat": 27, "repeat_A": {"[01-1]": 6.84, "normal to [01-1]": 4.8}, "highest_hop": 5, "migration_barrier_eV": {"r²SCAN": 1.16, "PBEsol": 1.08, "RPBE": 1.0}}, "lowest_route_along_the_normal_to_[01-1]": {"hops_in_a_repeat": 27, "repeat_A": {"[01-1]": 6.84, "normal to [01-1]": 4.8}, "highest_hop": 5, "migration_barrier_eV": {"r²SCAN": 1.16, "PBEsol": 1.08, "RPBE": 1.0}}}], "result": {"in the perfect crystal": {"migration_barrier_eV": {"r²SCAN": 1.03, "PBEsol": 0.98, "RPBE": 0.95}}, "along [01-1]": {"migration_barrier_eV": {"r²SCAN": 1.16, "PBEsol": 1.08, "RPBE": 1.0}}, "along the normal to [01-1]": {"migration_barrier_eV": {"r²SCAN": 1.16, "PBEsol": 1.08, "RPBE": 1.0}}, "segregation_energy_eV_negative_if_bound": {"r²SCAN": -0.47, "PBEsol": -0.47, "RPBE": -0.43}, "easiest_top_over_the_lowest_state_in_the_perfect_crystal_eV": {"r²SCAN": 0.7, "PBEsol": 0.61, "RPBE": 0.57}, "easiest_direction_less_the_perfect_crystal_eV": {"r²SCAN": 0.14, "PBEsol": 0.1, "RPBE": 0.05}, "agreement": "In r²SCAN and PBEsol the migration barrier is higher along the boundary. In RPBE the difference is within 0.05 eV of zero. They span 0.09 eV, or 64% of the largest.", "with_the_segregation_energy_counted": {"about": "That difference plus the segregation energy is the change in the activation energy of the flux that this defect carries, while it's dilute and in equilibrium with the perfect crystal. A strongly bound one soon fills its sites, and then gains less. Another defect may carry more.", "easiest_direction_less_the_perfect_crystal_eV": {"r²SCAN": -0.33, "PBEsol": -0.37, "RPBE": -0.38}, "agreement": "The methods agree on the sign. In r²SCAN, PBEsol and RPBE that flux has a lower activation energy along the boundary. They span 0.05 eV, or 13% of the largest."}, "log10_rates": {"about": "The common logarithm of (kT/h) exp(−E/kT), per second, with that migration barrier as E. The prefactor is assumed, and entropies and correlation are left out, so it may be off by a few powers of ten. It's for a defect that is already there.", "at_100_C": {"easiest direction": {"r²SCAN": -2.8, "PBEsol": -1.7, "RPBE": -0.6, "spread": 2.2}, "perfect crystal": {"r²SCAN": -1.0, "PBEsol": -0.3, "RPBE": 0.1, "spread": 1.1}}, "at_400_C": {"easiest direction": {"r²SCAN": 4.5, "PBEsol": 5.1, "RPBE": 5.7, "spread": 1.2}, "perfect crystal": {"r²SCAN": 5.4, "PBEsol": 5.8, "RPBE": 6.0, "spread": 0.6}}}}, "structures": {"of": "Mg in place of Al, with one Al vacancy, at the boundary, relaxed in r²SCAN", "cell_A": [[6.8402, -4.8015, 0.0], [1.689, 9.603, 0.0], [0.0, 0.0, 28.1067]], "boundary_at_z_A": 14.05, "symbols": "Cu Cu Cu Cu Cu Cu Cu Cu Al Al Al Al Al Al Al Al Al Al Al Al Al Al Al Al Cu Cu Cu Cu Cu Cu Cu Cu Cu Cu Cu Cu Cu Cu Cu Cu Cu Cu Cu Cu Cu Cu Cu Cu Cu Cu Cu Cu Cu Cu Cu Cu Cu Cu Cu Cu Cu Cu Cu Cu Al Al Al Al Al Al Al Al Al Al Al Al Al Al Al Al Al Al Al Al Al Al Al Al Al Al Al Al Al Al Al Al Al Al Al Al Al Al Al Al Al Al Al Al Al Al Al Al Al Al Al Al Al Al Al Al Al Al Al Al Al Al Al Al Al Al Al Al Al Al Al Al Al Al Al Al Al Al Mg", "lowest_form_A": [[1.46, 2.08, 0.71], [7.63, 3.55, 1.82], [1.59, 2.34, 26.37], [3.09, 0.71, 27.65], [2.31, 6.88, 0.71], [8.48, 8.35, 1.82], [2.43, 7.14, 26.37], [3.93, 5.51, 27.65], [5.3, 4.05, 1.02], [6.82, 1.18, 1.32], [2.38, 4.43, 1.5], [3.8, 1.88, 1.7], [5.43, 0.67, 26.75], [0.71, 0.08, 27.03], [3.82, 3.08, 27.09], [7.02, 2.82, 27.39], [6.14, 8.85, 1.02], [7.67, 5.98, 1.32], [3.22, 9.23, 1.5], [4.64, 6.68, 1.7], [6.27, 5.47, 26.75], [1.55, 4.88, 27.03], [4.67, 7.88, 27.09], [7.87, 7.62, 27.39], [5.32, 0.3, 3.06], [3.79, 1.76, 4.25], [2.27, 3.22, 5.42], [8.46, 4.7, 6.58], [6.12, 1.37, 7.74], [4.6, 2.85, 8.91], [3.11, 4.3, 10.12], [0.75, 0.96, 11.28], [6.92, 2.47, 12.34], [5.43, 4.11, 13.59], [7.06, 2.74, 14.75], [0.88, 1.23, 15.87], [3.22, 4.51, 17.11], [4.76, 3.04, 18.28], [6.29, 1.59, 19.44], [0.08, 0.1, 20.62], [2.43, 3.44, 21.78], [3.93, 1.97, 22.95], [5.41, 0.53, 24.16], [7.76, 3.89, 25.31], [6.16, 5.1, 3.06], [4.64, 6.56, 4.25], [3.12, 8.02, 5.41], [9.31, 9.5, 6.58], [6.96, 6.17, 7.75], [5.44, 7.65, 8.92], [3.94, 9.1, 10.12], [1.58, 5.71, 11.3], [7.78, 7.34, 12.36], [6.26, 8.9, 13.58], [7.88, 7.57, 14.8], [1.72, 6.03, 15.82], [4.08, 9.29, 17.09], [5.59, 7.83, 18.29], [7.11, 6.38, 19.46], [0.92, 4.91, 20.63], [3.27, 8.24, 21.78], [4.77, 6.77, 22.96], [6.25, 5.34, 24.16], [8.6, 8.69, 25.3], [1.45, 2.05, 3.27], [3.84, 4.23, 3.69], [6.15, 2.61, 3.71], [8.46, 4.71, 4.02], [5.28, 0.23, 5.62], [7.62, 2.37, 5.94], [2.29, 0.75, 6.07], [4.63, 2.91, 6.36], [2.26, 3.15, 7.98], [3.76, 0.51, 8.31], [6.94, 3.69, 8.37], [0.77, 1.03, 8.72], [6.1, 1.32, 10.28], [0.76, 3.45, 10.62], [3.13, 1.82, 10.76], [5.44, 4.02, 11.04], [3.09, 4.14, 12.69], [7.81, 4.74, 12.98], [4.69, 1.72, 13.02], [1.48, 2.04, 13.35], [3.18, 0.76, 15.02], [1.62, 3.61, 15.49], [4.7, 2.96, 15.72], [7.08, 2.74, 17.28], [2.44, 2.14, 17.76], [0.07, 0.05, 18.07], [3.27, 4.57, 19.67], [0.93, 2.43, 20.0], [6.26, 4.04, 20.1], [3.93, 1.88, 20.38], [6.28, 1.67, 22.01], [4.77, 4.3, 22.34], [1.6, 1.11, 22.4], [7.76, 3.8, 22.76], [2.43, 3.49, 24.32], [7.75, 1.41, 24.6], [5.38, 3.01, 24.81], [3.08, 0.8, 25.08], [2.29, 6.86, 3.27], [4.68, 9.03, 3.68], [6.99, 7.41, 3.71], [9.31, 9.51, 4.01], [6.12, 5.03, 5.62], [8.46, 7.18, 5.95], [3.13, 5.55, 6.07], [5.47, 7.71, 6.37], [3.1, 7.95, 7.97], [4.6, 5.32, 8.3], [7.79, 8.49, 8.37], [1.62, 5.82, 8.72], [6.94, 6.14, 10.3], [1.61, 8.22, 10.57], [3.97, 6.62, 10.76], [6.27, 8.82, 11.04], [3.93, 8.97, 12.69], [8.72, 9.65, 13.38], [5.53, 6.54, 13.02], [2.36, 6.81, 13.32], [4.06, 5.57, 15.07], [2.53, 8.41, 15.38], [6.98, 5.19, 15.54], [5.57, 7.72, 15.74], [7.97, 7.48, 17.35], [5.54, 5.37, 17.74], [3.24, 6.98, 17.73], [0.96, 4.86, 18.09], [4.11, 9.37, 19.64], [1.78, 7.23, 19.98], [7.1, 8.86, 20.08], [4.75, 6.69, 20.4], [7.11, 6.46, 22.01], [5.61, 9.1, 22.34], [2.44, 5.92, 22.4], [8.6, 8.6, 22.75], [3.27, 8.3, 24.32], [8.6, 6.21, 24.6], [6.22, 7.81, 24.81], [3.92, 5.6, 25.09], [4.99, 0.5, 17.34]], "top_of_the_easiest_route_A": [[1.46, 2.08, 0.71], [7.63, 3.55, 1.82], [1.59, 2.34, 26.37], [3.09, 0.71, 27.65], [2.31, 6.88, 0.71], [8.48, 8.35, 1.82], [2.43, 7.14, 26.37], [3.93, 5.51, 27.65], [5.3, 4.05, 1.02], [6.82, 1.18, 1.32], [2.38, 4.43, 1.5], [3.8, 1.88, 1.7], [5.43, 0.67, 26.75], [0.71, 0.08, 27.03], [3.82, 3.08, 27.09], [7.02, 2.82, 27.39], [6.14, 8.85, 1.02], [7.67, 5.98, 1.32], [3.22, 9.23, 1.5], [4.64, 6.68, 1.7], [6.27, 5.47, 26.75], [1.55, 4.88, 27.03], [4.67, 7.88, 27.09], [7.87, 7.62, 27.39], [5.32, 0.3, 3.06], [3.8, 1.77, 4.24], [2.3, 3.23, 5.41], [8.49, 4.7, 6.55], [6.15, 1.38, 7.74], [4.63, 2.86, 8.9], [3.15, 4.32, 10.11], [0.8, 0.96, 11.17], [6.96, 2.53, 12.29], [5.51, 4.09, 13.62], [6.86, 2.35, 14.7], [1.03, 1.24, 15.95], [3.24, 4.5, 17.13], [4.74, 3.03, 18.31], [6.23, 1.54, 19.49], [0.06, 0.08, 20.65], [2.4, 3.42, 21.8], [3.91, 1.96, 22.97], [5.4, 0.52, 24.17], [7.75, 3.89, 25.31], [6.17, 5.1, 3.05], [4.65, 6.56, 4.24], [3.14, 8.03, 5.4], [9.33, 9.52, 6.56], [7.0, 6.18, 7.71], [5.49, 7.65, 8.87], [4.01, 9.1, 10.07], [1.66, 5.79, 11.29], [7.81, 7.32, 12.3], [6.34, 8.85, 13.6], [7.91, 7.32, 14.77], [1.75, 6.06, 15.9], [4.03, 9.21, 17.13], [5.58, 7.77, 18.3], [7.1, 6.33, 19.45], [0.9, 4.88, 20.63], [3.25, 8.21, 21.8], [4.76, 6.75, 22.97], [6.24, 5.32, 24.17], [8.59, 8.69, 25.31], [1.46, 2.06, 3.27], [3.85, 4.24, 3.68], [6.15, 2.62, 3.71], [8.48, 4.72, 4.0], [5.3, 0.24, 5.62], [7.64, 2.38, 5.93], [2.31, 0.76, 6.06], [4.65, 2.92, 6.35], [2.3, 3.18, 7.96], [3.81, 0.52, 8.28], [6.98, 3.71, 8.35], [0.82, 1.03, 8.66], [6.14, 1.33, 10.27], [0.82, 3.46, 10.58], [3.2, 1.82, 10.74], [5.49, 4.05, 11.01], [3.21, 4.35, 12.68], [7.85, 4.84, 12.96], [4.72, 1.72, 13.07], [3.29, 0.63, 15.14], [1.67, 3.6, 15.48], [6.07, 0.17, 15.63], [4.68, 2.89, 15.76], [7.0, 2.58, 17.35], [4.64, 0.53, 17.8], [2.41, 2.15, 17.82], [0.09, -0.01, 18.14], [3.24, 4.56, 19.68], [0.9, 2.4, 20.01], [6.23, 4.02, 20.11], [3.89, 1.88, 20.42], [6.25, 1.64, 22.03], [4.75, 4.29, 22.36], [1.57, 1.09, 22.42], [7.74, 3.78, 22.76], [2.42, 3.49, 24.33], [7.74, 1.4, 24.61], [5.37, 3.0, 24.82], [3.07, 0.8, 25.09], [2.3, 6.86, 3.26], [4.7, 9.04, 3.67], [7.0, 7.42, 3.7], [9.32, 9.52, 4.01], [6.14, 5.03, 5.6], [8.49, 7.19, 5.92], [3.16, 5.56, 6.06], [5.5, 7.72, 6.33], [3.15, 7.96, 7.94], [4.65, 5.33, 8.3], [7.83, 8.51, 8.36], [1.65, 5.84, 8.72], [6.99, 6.14, 10.24], [1.67, 8.24, 10.54], [4.04, 6.63, 10.74], [6.33, 8.81, 11.01], [3.98, 8.88, 12.61], [8.78, 9.58, 13.1], [5.55, 6.52, 13.03], [2.34, 6.97, 13.51], [4.08, 5.54, 15.08], [1.2, 9.06, 15.59], [5.58, 7.66, 15.77], [7.93, 7.44, 17.31], [5.69, 5.28, 17.57], [3.23, 6.94, 17.78], [0.9, 4.81, 18.08], [4.11, 9.34, 19.68], [1.74, 7.2, 20.02], [7.08, 8.79, 20.12], [4.75, 6.66, 20.42], [7.1, 6.44, 22.02], [5.59, 9.08, 22.35], [2.42, 5.9, 22.42], [8.58, 8.57, 22.76], [3.26, 8.29, 24.32], [8.58, 6.2, 24.61], [6.21, 7.8, 24.82], [3.91, 5.6, 25.09], [1.66, 2.01, 13.3]]}, "run_times": ["search for forms and paths on the learned potential PET-MAD (143 atoms): 2,289 s on 16 vCPUs (AMD EPYC).", "r²SCAN relaxations of forms, paths and saddles in the DFT code, 14 runs (143 atoms): 10 to 66 s each on one H100.", "force constants on the learned potential PET-MAD, from which DFT's optimiser starts, 12 runs (143 atoms): 46 to 242 s each on 8 vCPUs (AMD EPYC, Intel Xeon).", "search for forms and paths on the learned potential PET-MAD, 9 runs (95 to 143 atoms): 2 to 434 s each on 8 vCPUs (AMD EPYC, Intel Xeon).", "r²SCAN single point, with a search for lower electronic states, in the DFT code, 11 runs (143 atoms): 33 to 41 s each on one H100.", "PBEsol stresses of the perfect crystal, for its lattice, in the DFT code (6 atoms): 51 s on 16 vCPUs (AMD EPYC).", "PBEsol single point, with a search for lower electronic states, in the DFT code, 2 runs (143 atoms): 18 s each on one H100.", "RPBE stresses of the perfect crystal, for its lattice, in the DFT code (6 atoms): 49 s on 16 vCPUs (AMD EPYC).", "RPBE single point, with a search for lower electronic states, in the DFT code, 2 runs (143 atoms): 18 to 19 s each on one H100.", "r²SCAN single point, with a search for lower electronic states, in the DFT code (144 atoms): 30 s on one H200.", "PBEsol single point, with a search for lower electronic states, in the DFT code (144 atoms): 15 s on one H200.", "RPBE single point, with a search for lower electronic states, in the DFT code (144 atoms): 20 s on one H200.", "r²SCAN relaxations of forms, paths and saddles in the DFT code, 8 runs (95 atoms): 72 to 465 s each on 8 vCPUs (AMD EPYC 9755).", "r²SCAN single point, with a search for lower electronic states, in the DFT code, 7 runs (95 to 96 atoms): 247 to 513 s each on 8 vCPUs (AMD EPYC, AMD EPYC 9755).", "PBEsol single point, with a search for lower electronic states, in the DFT code, 3 runs (95 to 96 atoms): 120 to 158 s each on 8 vCPUs (AMD EPYC, AMD EPYC 9755).", "RPBE single point, with a search for lower electronic states, in the DFT code, 3 runs (95 to 96 atoms): 129 to 176 s each on 8 vCPUs (AMD EPYC, AMD EPYC 9755)."]}